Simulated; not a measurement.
{"series": "Paramagnetic pairs with an interstitial H in Hf₀.₅Zr₀.₅O₂ in hafnia's polar orthorhombic form, with Hf and Zr in alternate (001) planes, at the charge +1", "what_changes": "its partner (a small v is a vacancy)", "about": "These values are gathered from the members' own records, and the series may have further members that aren't given here. A pair of members is compared in the methods that have both. The methods disagree on it if two put it in opposite orders, each by more than any stated margin, and it's otherwise too close to tell if one is within that margin. Signs are counted likewise. A percentage is null where the mean size is within the margin. Agreement between methods doesn't show that they're right.", "quantities": [{"quantity": "the principal hyperfine coupling of ¹⁷⁷Hf, for the shell and along the axis where it's largest in HSE06, in MHz", "methods_and_checks": ["These are calculated by DFT in VASP, in HSE06, a dielectric-dependent PBE0, r²SCAN and PBEsol, all at HSE06's static structure, with no spin–orbit coupling. Even in the hybrids, a small isotropic part can be off by tens of per cent or more for that reason, as each record's tests on radicals show. Each cell has one k-point. For the same spin density a coupling goes as 1/S. Against measured couplings, HSE06's median error in size was 7% for nuclei other than transition-metal guests' own, which passed our check, and 39% for those, which missed it: d³ and d⁵ ions were too small, and the d⁷ and d⁸ ions of Co, Ni and Cu too large."], "members": [{"member": "Al_Hf, S = 1/2", "note": "a small coupling of Zr is rough; perhaps not the lowest state", "HSE06": -24.7, "DD-PBE0": -23.9, "r²SCAN": -24.3, "PBEsol": -19.7}, {"member": "Al_Zr, S = 1/2", "note": "a small coupling of Zr is rough; perhaps not the lowest state", "HSE06": -14.6, "DD-PBE0": -13.8, "r²SCAN": -14.0, "PBEsol": -11.1}, {"member": "F_O, S = 1/2", "note": "on site 1 of O's 4 kinds (1 Hf and 2 Zr at a mean 2.11 Å in the crystal); a small coupling of Zr is rough; the PAW file's error in its metal's a is large; never the lowest charge", "HSE06": 27.6, "DD-PBE0": 27.8, "r²SCAN": 23.4, "PBEsol": 25.1}, {"member": "Ga_Hf, S = 1/2", "note": "a small coupling of Zr is rough; perhaps not the lowest state", "HSE06": -27.1, "DD-PBE0": -25.7, "r²SCAN": -25.3, "PBEsol": -20.6}, {"member": "La_Hf, S = 1/2", "note": "a small coupling of Zr is rough; perhaps not the lowest state", "HSE06": -27.1, "DD-PBE0": -25.6, "r²SCAN": -23.4, "PBEsol": -18.6}, {"member": "La_Zr, S = 1/2", "note": "a small coupling of Zr is rough; perhaps not the lowest state", "HSE06": -26.5, "DD-PBE0": -24.9, "r²SCAN": -22.5, "PBEsol": -17.7}, {"member": "Sc_Hf, S = 1/2", "note": "a small coupling of Zr is rough", "HSE06": -16.1, "DD-PBE0": -15.6, "r²SCAN": -15.6, "PBEsol": -12.0}, {"member": "Ta_Hf, S = 1/2", "note": "a small coupling of Zr is rough; the PAW file's error in its metal's a is large; never the lowest charge", "HSE06": 4.54, "DD-PBE0": 4.55, "r²SCAN": 3.78, "PBEsol": 3.73}, {"member": "W_Hf, S = 1", "note": "a small coupling of Zr is rough; the PAW file's error in its metal's a is large", "HSE06": 9.98, "DD-PBE0": 10.3, "r²SCAN": 10.1, "PBEsol": 12.0}, {"member": "Y_Hf, S = 1/2", "note": "a small coupling of Zr is rough", "HSE06": -5.75, "DD-PBE0": -5.55, "r²SCAN": -5.87, "PBEsol": -4.82}, {"member": "Y_Zr, S = 1/2", "note": "a small coupling of Zr is rough; perhaps not the lowest state", "HSE06": -23.5, "DD-PBE0": -22.4, "r²SCAN": -21.7, "PBEsol": -17.2}], "agreement": {"margin": 1.0, "all methods": {"on_each_member's_sign": {"agree": 11, "disagree": 0}, "on_each_pair's_order": {"agree": 47, "disagree": 2, "too_close_to_tell": 6}}, "DD-PBE0 against HSE06": {"on_each_member's_sign": {"agree": 11, "disagree": 0}, "on_each_pair's_order": {"agree": 51, "disagree": 0, "too_close_to_tell": 4}, "mean_difference": 0.766, "mean_absolute_difference_as_percent_of_the_mean_size": 4.1, "mean_absolute_difference_in_changes_between_members_as_percent_of_their_mean_size": 3.3}, "r²SCAN against HSE06": {"on_each_member's_sign": {"agree": 11, "disagree": 0}, "on_each_pair's_order": {"agree": 48, "disagree": 1, "too_close_to_tell": 6}, "mean_difference": 0.713, "mean_absolute_difference_as_percent_of_the_mean_size": 8.7, "mean_absolute_difference_in_changes_between_members_as_percent_of_their_mean_size": 12.1}, "PBEsol against HSE06": {"on_each_member's_sign": {"agree": 11, "disagree": 0}, "on_each_pair's_order": {"agree": 47, "disagree": 2, "too_close_to_tell": 6}, "mean_difference": 3.85, "mean_absolute_difference_as_percent_of_the_mean_size": 23.6, "mean_absolute_difference_in_changes_between_members_as_percent_of_their_mean_size": 21.5}}}, {"quantity": "the principal hyperfine coupling of ¹⁷O, for the shell and along the axis where it's largest in HSE06, in MHz", "methods_and_checks": ["These are calculated by DFT in VASP, in HSE06, a dielectric-dependent PBE0, r²SCAN and PBEsol, all at HSE06's static structure, with no spin–orbit coupling. Even in the hybrids, a small isotropic part can be off by tens of per cent or more for that reason, as each record's tests on radicals show. Each cell has one k-point. For the same spin density a coupling goes as 1/S. Against measured couplings, HSE06's median error in size was 7% for nuclei other than transition-metal guests' own, which passed our check, and 39% for those, which missed it: d³ and d⁵ ions were too small, and the d⁷ and d⁸ ions of Co, Ni and Cu too large."], "members": [{"member": "Al_Hf, S = 1/2", "note": "a small coupling of Zr is rough; perhaps not the lowest state", "HSE06": -295.0, "DD-PBE0": -284.0, "r²SCAN": -312.0, "PBEsol": -196.0}, {"member": "Al_Zr, S = 1/2", "note": "a small coupling of Zr is rough; perhaps not the lowest state", "HSE06": -240.0, "DD-PBE0": -229.0, "r²SCAN": -254.0, "PBEsol": -175.0}, {"member": "F_O, S = 1/2", "note": "on site 1 of O's 4 kinds (1 Hf and 2 Zr at a mean 2.11 Å in the crystal); a small coupling of Zr is rough; the PAW file's error in its metal's a is large; never the lowest charge", "HSE06": -16.6, "DD-PBE0": -16.4, "r²SCAN": -21.5, "PBEsol": -12.6}, {"member": "Ga_Hf, S = 1/2", "note": "a small coupling of Zr is rough; perhaps not the lowest state", "HSE06": -229.0, "DD-PBE0": -220.0, "r²SCAN": -244.0, "PBEsol": -172.0}, {"member": "La_Hf, S = 1/2", "note": "a small coupling of Zr is rough; perhaps not the lowest state", "HSE06": -231.0, "DD-PBE0": -223.0, "r²SCAN": -242.0, "PBEsol": -177.0}, {"member": "La_Zr, S = 1/2", "note": "a small coupling of Zr is rough; perhaps not the lowest state", "HSE06": -233.0, "DD-PBE0": -225.0, "r²SCAN": -245.0, "PBEsol": -178.0}, {"member": "Sc_Hf, S = 1/2", "note": "a small coupling of Zr is rough", "HSE06": -290.0, "DD-PBE0": -279.0, "r²SCAN": -302.0, "PBEsol": -185.0}, {"member": "Ta_Hf, S = 1/2", "note": "a small coupling of Zr is rough; the PAW file's error in its metal's a is large; never the lowest charge", "HSE06": 8.72, "DD-PBE0": 8.34, "r²SCAN": 3.74, "PBEsol": 7.33}, {"member": "W_Hf, S = 1", "note": "a small coupling of Zr is rough; the PAW file's error in its metal's a is large", "HSE06": 5.89, "DD-PBE0": 5.8, "r²SCAN": 1.92, "PBEsol": 6.31}, {"member": "Y_Hf, S = 1/2", "note": "a small coupling of Zr is rough", "HSE06": -242.0, "DD-PBE0": -230.0, "r²SCAN": -244.0, "PBEsol": -163.0}, {"member": "Y_Zr, S = 1/2", "note": "a small coupling of Zr is rough; perhaps not the lowest state", "HSE06": -242.0, "DD-PBE0": -230.0, "r²SCAN": -245.0, "PBEsol": -165.0}], "agreement": {"margin": 1.0, "all methods": {"on_each_member's_sign": {"agree": 11, "disagree": 0}, "on_each_pair's_order": {"agree": 41, "disagree": 11, "too_close_to_tell": 3}}, "DD-PBE0 against HSE06": {"on_each_member's_sign": {"agree": 11, "disagree": 0}, "on_each_pair's_order": {"agree": 52, "disagree": 0, "too_close_to_tell": 3}, "mean_difference": 7.43, "mean_absolute_difference_as_percent_of_the_mean_size": 4.1, "mean_absolute_difference_in_changes_between_members_as_percent_of_their_mean_size": 4.4}, "r²SCAN against HSE06": {"on_each_member's_sign": {"agree": 11, "disagree": 0}, "on_each_pair's_order": {"agree": 46, "disagree": 3, "too_close_to_tell": 6}, "mean_difference": -9.08, "mean_absolute_difference_as_percent_of_the_mean_size": 4.9, "mean_absolute_difference_in_changes_between_members_as_percent_of_their_mean_size": 5.1}, "PBEsol against HSE06": {"on_each_member's_sign": {"agree": 11, "disagree": 0}, "on_each_pair's_order": {"agree": 43, "disagree": 10, "too_close_to_tell": 2}, "mean_difference": 54.0, "mean_absolute_difference_as_percent_of_the_mean_size": 29.4, "mean_absolute_difference_in_changes_between_members_as_percent_of_their_mean_size": 35.4}}}, {"quantity": "the principal hyperfine coupling of ⁹¹Zr, for the shell and along the axis where it's largest in HSE06, in MHz", "methods_and_checks": ["These are calculated by DFT in VASP, in HSE06, a dielectric-dependent PBE0, r²SCAN and PBEsol, all at HSE06's static structure, with no spin–orbit coupling. Even in the hybrids, a small isotropic part can be off by tens of per cent or more for that reason, as each record's tests on radicals show. Each cell has one k-point. For the same spin density a coupling goes as 1/S. Against measured couplings, HSE06's median error in size was 7% for nuclei other than transition-metal guests' own, which passed our check, and 39% for those, which missed it: d³ and d⁵ ions were too small, and the d⁷ and d⁸ ions of Co, Ni and Cu too large."], "members": [{"member": "Al_Hf, S = 1/2", "note": "a small coupling of Zr is rough; perhaps not the lowest state", "HSE06": 9.26, "DD-PBE0": 8.71, "r²SCAN": 8.31, "PBEsol": 6.91}, {"member": "Al_Zr, S = 1/2", "note": "a small coupling of Zr is rough; perhaps not the lowest state", "HSE06": 15.5, "DD-PBE0": 14.4, "r²SCAN": 14.3, "PBEsol": 11.4}, {"member": "F_O, S = 1/2", "note": "on site 1 of O's 4 kinds (1 Hf and 2 Zr at a mean 2.11 Å in the crystal); a small coupling of Zr is rough; the PAW file's error in its metal's a is large; never the lowest charge", "HSE06": 106.0, "DD-PBE0": 108.0, "r²SCAN": 88.1, "PBEsol": 66.9}, {"member": "Ga_Hf, S = 1/2", "note": "a small coupling of Zr is rough; perhaps not the lowest state", "HSE06": 8.24, "DD-PBE0": 7.79, "r²SCAN": 7.51, "PBEsol": 6.39}, {"member": "La_Hf, S = 1/2", "note": "a small coupling of Zr is rough; perhaps not the lowest state", "HSE06": -25.8, "DD-PBE0": -25.6, "r²SCAN": -23.7, "PBEsol": -20.6}, {"member": "La_Zr, S = 1/2", "note": "a small coupling of Zr is rough; perhaps not the lowest state", "HSE06": 17.7, "DD-PBE0": 16.1, "r²SCAN": 14.1, "PBEsol": 12.4}, {"member": "Sc_Hf, S = 1/2", "note": "a small coupling of Zr is rough", "HSE06": 8.31, "DD-PBE0": 8.02, "r²SCAN": 7.48, "PBEsol": 6.47}, {"member": "Ta_Hf, S = 1/2", "note": "a small coupling of Zr is rough; the PAW file's error in its metal's a is large; never the lowest charge", "HSE06": -12.0, "DD-PBE0": -12.4, "r²SCAN": -10.5, "PBEsol": -12.7}, {"member": "W_Hf, S = 1", "note": "a small coupling of Zr is rough; the PAW file's error in its metal's a is large", "HSE06": -8.31, "DD-PBE0": -8.24, "r²SCAN": -7.32, "PBEsol": -10.0}, {"member": "Y_Hf, S = 1/2", "note": "a small coupling of Zr is rough", "HSE06": 13.5, "DD-PBE0": 12.1, "r²SCAN": 11.8, "PBEsol": 9.56}, {"member": "Y_Zr, S = 1/2", "note": "a small coupling of Zr is rough; perhaps not the lowest state", "HSE06": 3.36, "DD-PBE0": 3.05, "r²SCAN": 2.88, "PBEsol": 2.63}], "agreement": {"margin": 1.0, "all methods": {"on_each_member's_sign": {"agree": 11, "disagree": 0}, "on_each_pair's_order": {"agree": 51, "disagree": 0, "too_close_to_tell": 4}}, "DD-PBE0 against HSE06": {"on_each_member's_sign": {"agree": 11, "disagree": 0}, "on_each_pair's_order": {"agree": 52, "disagree": 0, "too_close_to_tell": 3}, "mean_difference": -0.348, "mean_absolute_difference_as_percent_of_the_mean_size": 3.7, "mean_absolute_difference_in_changes_between_members_as_percent_of_their_mean_size": 3.3}, "r²SCAN against HSE06": {"on_each_member's_sign": {"agree": 11, "disagree": 0}, "on_each_pair's_order": {"agree": 51, "disagree": 0, "too_close_to_tell": 4}, "mean_difference": -2.07, "mean_absolute_difference_as_percent_of_the_mean_size": 14.0, "mean_absolute_difference_in_changes_between_members_as_percent_of_their_mean_size": 14.9}, "PBEsol against HSE06": {"on_each_member's_sign": {"agree": 11, "disagree": 0}, "on_each_pair's_order": {"agree": 51, "disagree": 0, "too_close_to_tell": 4}, "mean_difference": -5.13, "mean_absolute_difference_as_percent_of_the_mean_size": 29.3, "mean_absolute_difference_in_changes_between_members_as_percent_of_their_mean_size": 29.3}}}]}